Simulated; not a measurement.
{"title": "Electromigration barriers: the Si vacancy in HfSi", "crystal": {"formula": "HfSi", "structure": "FeB type", "space group": "Pnma (62)", "r²SCAN conventional cell's edges in Å, and its angles": [6.868, 3.771, 5.226, 90.0, 90.0, 90.0]}, "method": "Plane-wave PAW DFT in our DFT code, in a periodic cell of 96 sites, at the perfect crystal's lattice at 0 K, with no spin–orbit coupling or zero-point energy. The learned potential PET-MAD proposed the starting structures, and gives none of the values. Structures and vibrations are r²SCAN's, without spin, with 0.25 eV of Gaussian smearing and k-points about 0.25 Å⁻¹ apart. Energies are single points on an interpolated mesh that is three times as fine, extrapolated from 0.15 eV of smearing to none, each with a search for lower electronic and magnetic states at 0.41 Å⁻¹. PBEsol and RPBE take those structures, scaled to their own volumes of the crystal. The smooth cutoff's middle is 360 eV in r²SCAN and 360 eV in the others. Each energy is corrected to zero pressure, by r²SCAN's stress and bulk modulus.", "lab_check": "This method missed its lab check. The main method differed from the measured values of 12 energies of vacancies' formation and migration by 12% on average; 5 elements' activation energies of self-diffusion by 3% on average; 5 elements' diffusion coefficients at high temperatures by a factor of 6.9 on average (all too low); 7 tracers' activation energies in compounds by 27% on average (5 too high); and 4 tracers' diffusion coefficients in compounds by a factor of 110 on average (all too low). Those are in Al, Co, Cu, Mo, MoSi2, Ni2Si, Ni3Al, NiAl, TiAl and W, and we found no firm value for Ru, Rh or Ir. Only the compounds' tracers were outside our limits. Compounds were taken as exactly stoichiometric, though a slight excess of one element can move their energies by more than these misses.", "our_tests": "In r²SCAN, in five or six crystals of high symmetry, cells of over twice the size moved 24 single defects' formation energies by 2% on average (0.13 eV at most), and 10 vacancies' barriers by 2% (0.08 eV). One of those cells' 9 searches for an interstitial missed its lowest form, by 0.2 eV. Denser k-points moved such energies by under 1% on average, and prefactors by up to threefold. A second search, on another potential, repeated 20 of 20 defects' barriers, and VASP's single points differed on 13 by under 1% on average (0.04 eV at most). A search can still miss a lower form or route. ", "about": "As this defect travels it carries 1 Si atom the other way. A migration barrier is the highest saddle of the lowest route found on which the defect advances without end, over the lowest form that has the same atoms, which needn't lie on that route. How much it carries depends on its number too, so the activation energy adds its formation energy, with atoms taken from or given to the bulk. That is an effective energy at 300 °C, with the chemical potentials that the bulk's single defects set at the exact composition. Rates are from classical harmonic transition-state theory, with the forms in equilibrium with each other, and are poor for barriers under about 0.15 eV. All methods use r²SCAN's vibrations of all the free atoms, in which any mode under 1.0 THz counts as that, but for a saddle's unstable one. Diffusion is that of a walk on the listed hops. A hop with no prefactor of its own takes that of r²SCAN's limiting one, and a form with no vibrations of its own takes the entropy of r²SCAN's lowest. The walk's count of parallel paths can be threefold off. The temperatures stand for a working chip, an accelerated test and the hottest step in making its wiring, at zero pressure. The current's force isn't calculated here. Lengths are in Å, volumes in Å³, charges in e and moments in μB. Bader charges are rough, and are left out where the program found their basins unstable.", "search": {"about": "The potential tried hops of near atoms of either element into an empty site, and of two in a chain where one alone fell back. The defect had to stay within about 5 Å across, with at most three further misplaced atoms or empty sites. It sought no saddle over 7 eV. r²SCAN screened the likely hops by single points, and refined the lowest routes by climbing-image elastic bands.", "on the potential": {"forms": 17, "elastic bands": 17}, "in r²SCAN": {"single points": 3, "relaxations": 1, "elastic bands": 2}}, "effective formation energy of its lowest form, eV": {"r²SCAN": 2.26, "PBEsol": 2.34, "RPBE": 2.0, "spread": "0.34 eV, or 16% of their mean size"}, "supercell": [[6.8676, 0.0, 10.4524], [6.8676, 0.0, -10.4524], [6.8676, 11.3133, 0.0]], "perfect crystal, in r²SCAN": {"Si": {"mean Bader charge": -1.38, "mean Bader volume": 19.35}, "Hf": {"mean Bader charge": 1.38, "mean Bader volume": 14.5}}, "forms, with energies over each method's lowest": [{"form": 1, "energy, eV": {"r²SCAN": 0.0, "PBEsol": 0.0, "RPBE": 0.0}, "in r²SCAN": {"parts": [{"part": "Si vacancy", "neighbours": {"Si": "2 at 2.33", "Hf": "4 at 2.69, 1 at 2.71, 1 at 2.85, 1 at 2.90"}, "neighbours in the perfect cell": {"Si": "2 at 2.45", "Hf": "5 at 2.70, 1 at 2.83, 1 at 2.88"}, "neighbours' mean Bader charges": {"Si": -1.55, "Hf": 1.29}}], "structure": {"elements, in order": "Si47Hf48", "positions": [[3.1425, 2.8288, 0.7223], [6.5732, 2.8296, 1.8809], [7.2068, 0.9431, -7.0841], [10.5933, 0.9427, -0.7351], [10.0489, 2.749, -4.5807], [6.5674, 2.8346, 7.1103], [7.168, 0.9426, -1.8899], [10.5857, 0.9428, 4.4956], [10.0063, 2.8267, 0.7245], [13.4519, 2.818, 1.899], [7.1209, 0.9427, 3.3394], [3.7243, 0.9428, -0.7289], [10.0004, 2.8236, 5.9518], [6.5715, 2.8254, -3.3421], [7.1593, 0.943, 8.564], [10.5954, 4.7138, -0.7254], [10.0077, 6.6022, -4.5026], [13.4386, 6.6034, -3.3435], [7.1597, 4.7119, -1.8834], [10.5913, 4.7055, 4.4983], [10.0065, 6.6, 0.7313], [13.4435, 6.597, 1.8939], [7.1563, 4.7083, 3.352], [3.7273, 4.714, -0.7272], [10.0081, 6.5968, 5.9498], [6.5714, 6.5952, -3.344], [14.0281, 4.7169, -1.8854], [10.5873, 8.4987, 4.5179], [10.0098, 10.3703, 0.7226], [13.4406, 10.3692, 1.8809], [14.0491, 8.502, -7.105], [10.5872, 4.7, -5.9347], [16.8741, 6.5991, 0.7311], [6.5757, 6.6019, 1.8938], [14.0495, 4.6963, 3.3474], [17.4632, 8.485, -0.7256], [16.9158, 10.4496, -4.5812], [13.4351, 10.3644, 7.1105], [14.0272, 8.487, -1.8835], [10.5915, 8.4934, -5.9541], [16.874, 10.372, 0.7245], [13.4523, 10.3813, -8.553], [14.024, 8.4909, 3.3517], [10.5948, 8.4847, -0.727], [10.0005, 10.3753, -4.5005], [13.4389, 10.3733, -3.3424], [7.1607, 8.4818, -1.8854], [4.6334, 0.9428, 1.9406], [9.1198, 2.8137, -7.1796], [5.6535, 2.8229, 4.5634], [1.2117, 0.9433, 0.6569], [11.5162, 0.9424, -3.2594], [9.1033, 2.8353, -1.9694], [12.5351, 2.8272, -0.6502], [8.0541, 0.9428, -4.5623], [11.5015, 0.9429, 1.9572], [9.0875, 2.8203, 3.2658], [5.6563, 2.8195, -5.8821], [8.0727, 0.9426, 0.6563], [4.6339, 0.9429, -3.2663], [9.0962, 2.8296, 8.4918], [5.6612, 2.8219, -0.6546], [8.0496, 0.9427, 5.876], [11.4965, 4.7118, -3.2686], [9.0987, 6.5951, -1.9584], [12.5329, 6.5991, -0.6526], [8.0857, 4.6996, -4.5598], [11.5086, 4.7135, 1.9591], [9.0957, 6.5985, 3.2765], [12.5257, 6.5965, 4.5696], [8.0687, 4.7155, 0.659], [11.5024, 4.7109, 7.1822], [15.9662, 6.6035, -1.9584], [5.6653, 6.5996, -0.6529], [8.0683, 4.7155, 5.882], [11.5043, 8.4893, 1.9653], [9.1189, 10.3845, 3.2729], [12.5209, 10.3761, 4.5635], [8.0701, 8.4895, 0.6608], [4.6367, 4.7097, 1.9652], [9.0957, 6.6003, -7.176], [12.5254, 6.6022, -5.8826], [14.9378, 4.7094, 0.6608], [11.4969, 8.4872, 7.1838], [15.971, 10.3633, -1.9695], [19.4029, 10.3718, -0.6501], [14.9532, 8.4991, -4.5597], [11.5087, 8.4855, -8.4932], [15.9554, 10.3785, 3.2658], [12.5243, 10.3796, -5.8824], [14.9363, 8.4836, 0.6588], [11.502, 8.4877, -3.2701], [9.0962, 10.3693, -1.9605], [12.5285, 10.3768, -0.6547], [14.9359, 8.4839, 5.8819]]}}}], "hops, with energies likewise": [{"hop": 1, "from form": 1, "to form": 1, "moves": ["Si goes 2.21 Å, from Si's site to Si's site"], "saddle, eV": {"r²SCAN": 0.96, "PBEsol": 0.86, "RPBE": 0.84}, "r²SCAN Vineyard prefactor from form 1, THz": 5.9}, {"hop": 2, "from form": 1, "to form": 1, "moves": ["Si goes 3.53 Å along about ⟨201⟩, from Si's site to Si's site"], "saddle, eV": {"r²SCAN": 3.58, "PBEsol": 3.53, "RPBE": 3.26}, "r²SCAN Vineyard prefactor from form 1, THz": 9.3}], "directions": {"along a": {"the hops in one period of r²SCAN's route, each in some orientation and sense": [2, 2], "limiting hop": {"r²SCAN": 2, "PBEsol": 2, "RPBE": 2}, "migration barrier, eV": {"r²SCAN": 3.58, "PBEsol": 3.53, "RPBE": 3.26, "spread": "0.33 eV, or 10% of their mean size"}, "activation energy, with its formation, eV": {"r²SCAN": 5.84, "PBEsol": 5.87, "RPBE": 5.26, "spread": "0.61 eV, or 11% of their mean size"}, "r²SCAN migration volume": 11.0, "rates": {"r²SCAN unstable mode, i THz": 4.1, "r²SCAN Vineyard prefactor from form 1, in the fixed cell, THz": 9.3, "prefactor with thermal expansion, as used, THz": 230.0, "log10 of the passages over one such saddle each way, per second, over the number of defects in the lowest form": {"100 °C": {"r²SCAN": -34.1, "PBEsol": -33.3, "RPBE": -29.6, "spread": 4.5}, "300 °C": {"r²SCAN": -17.2, "PBEsol": -16.7, "RPBE": -14.3, "spread": 2.9}, "400 °C": {"r²SCAN": -12.5, "PBEsol": -12.0, "RPBE": -10.0, "spread": 2.5}}}, "log10 of the defect's own diffusion coefficient at 300 °C, in cm²/s": {"r²SCAN": -32.1, "PBEsol": -31.6, "RPBE": -29.2}, "limiting saddle, in r²SCAN": {"moving atoms": [{"element": "Si", "off the straight line": 0.5, "neighbours": {"Hf": "2 at 2.36, 1 at 2.65, 1 at 2.80, 1 at 2.91"}, "Bader charge": -1.14, "Bader volume": 21.5}], "structure": {"elements, in order": "Si47Hf48", "positions": [[3.1432, 2.8732, 0.6911], [6.5462, 2.8176, 1.8913], [9.0194, 0.9428, -6.9973], [10.6034, 0.9428, -0.7285], [10.0451, 2.7831, -4.6062], [6.5574, 2.8258, 7.1213], [7.1677, 0.9428, -1.8765], [10.6366, 0.9428, 4.4768], [10.0107, 2.8143, 0.7337], [13.4963, 2.7871, 1.9804], [7.086, 0.9428, 3.3537], [3.714, 0.9428, -0.712], [10.0126, 2.8065, 5.9469], [6.5855, 2.8333, -3.3384], [7.1528, 0.9428, 8.593], [10.5876, 4.7073, -0.7179], [10.0131, 6.6398, -4.4759], [13.4392, 6.5988, -3.3283], [7.1623, 4.7077, -1.8769], [10.6095, 4.6761, 4.5064], [10.003, 6.582, 0.7291], [13.4367, 6.6189, 1.8947], [7.1436, 4.6903, 3.3585], [3.7271, 4.7279, -0.7392], [10.0131, 6.559, 5.9765], [6.5716, 6.6, -3.3283], [14.0239, 4.7134, -1.8888], [10.6474, 8.4087, 4.578], [10.0108, 10.3255, 0.6911], [13.4138, 10.3813, 1.8913], [13.9499, 8.4297, -7.1133], [10.6474, 4.7902, -5.8744], [16.8707, 6.6169, 0.729], [6.5691, 6.5799, 1.8947], [13.9499, 4.7691, 3.3391], [17.4551, 8.4916, -0.7179], [16.9126, 10.4157, -4.6062], [13.425, 10.373, 7.1213], [14.0299, 8.4912, -1.8769], [10.6096, 8.5227, -5.946], [16.8783, 10.3845, 0.7337], [13.4962, 10.4117, -8.472], [14.0113, 8.5086, 3.3586], [10.5947, 8.471, -0.7391], [10.0126, 10.3923, -4.5055], [13.4531, 10.3656, -3.3384], [7.1562, 8.4854, -1.8888], [4.5346, 0.9428, 1.9851], [9.1394, 3.2848, -7.2609], [5.6388, 2.8351, 4.5757], [1.2311, 0.9427, 0.6936], [11.4917, 0.9428, -3.2759], [9.1092, 2.8295, -1.974], [12.5405, 2.8373, -0.6292], [8.0513, 0.9428, -4.5346], [11.5198, 0.9427, 1.9591], [9.0731, 2.8052, 3.2742], [5.6771, 2.8226, -5.882], [8.064, 0.9428, 0.6621], [4.6529, 0.9428, -3.2652], [9.0938, 2.8257, 8.4927], [5.6533, 2.8234, -0.6485], [8.0457, 0.9428, 5.8833], [11.497, 4.7195, -3.2454], [9.0919, 6.5936, -1.9497], [12.5287, 6.5973, -0.654], [8.0897, 4.7343, -4.5599], [11.5046, 4.7101, 1.9524], [9.0908, 6.5613, 3.2891], [12.5349, 6.5941, 4.5921], [8.0651, 4.6991, 0.6652], [11.5131, 4.6973, 7.1856], [15.9595, 6.6053, -1.9497], [5.6611, 6.6016, -0.654], [8.0678, 4.7044, 5.8887], [11.5214, 8.449, 1.9625], [9.1393, 9.9141, 3.1916], [12.5064, 10.3638, 4.5757], [8.0417, 8.4505, 0.6419], [4.6538, 4.7499, 1.9625], [9.0908, 6.6376, -7.1633], [12.5349, 6.6048, -5.8603], [14.9093, 4.7484, 0.6419], [11.497, 8.4794, 7.2071], [15.9767, 10.3694, -1.974], [19.4081, 10.3615, -0.6292], [14.9573, 8.4646, -4.5599], [11.5046, 8.4887, -8.5001], [15.9407, 10.3937, 3.2742], [12.5447, 10.3762, -5.882], [14.9327, 8.4997, 0.6652], [11.5131, 8.5015, -3.2668], [9.0938, 10.3732, -1.9597], [12.521, 10.3755, -0.6485], [14.9354, 8.4944, 5.8887]]}}}, "along b": {"the hops in one period of r²SCAN's route, each in some orientation and sense": [1, 1], "limiting hop": {"r²SCAN": 1, "PBEsol": 1, "RPBE": 1}, "migration barrier, eV": {"r²SCAN": 0.96, "PBEsol": 0.86, "RPBE": 0.84, "spread": "0.12 eV, or 14% of their mean size"}, "activation energy, with its formation, eV": {"r²SCAN": 3.22, "PBEsol": 3.21, "RPBE": 2.84, "spread": "0.38 eV, or 12% of their mean size"}, "r²SCAN migration volume": 1.1, "rates": {"r²SCAN unstable mode, i THz": 5.1, "r²SCAN Vineyard prefactor from form 1, in the fixed cell, THz": 5.9, "prefactor with thermal expansion, as used, THz": 8.1, "log10 of the passages over one such saddle each way, per second, over the number of defects in the lowest form": {"100 °C": {"r²SCAN": 0.0, "PBEsol": 1.3, "RPBE": 1.6, "spread": 1.6}, "300 °C": {"r²SCAN": 4.5, "PBEsol": 5.3, "RPBE": 5.5, "spread": 1.0}, "400 °C": {"r²SCAN": 5.7, "PBEsol": 6.5, "RPBE": 6.6, "spread": 0.9}}}, "log10 of the defect's own diffusion coefficient at 300 °C, in cm²/s": {"r²SCAN": -11.0, "PBEsol": -10.1, "RPBE": -9.9}, "limiting saddle, in r²SCAN": {"moving atoms": [{"element": "Si", "off the straight line": 0.0, "neighbours": {"Hf": "2 at 2.58, 2 at 2.60", "Si": "2 at 2.79"}, "Bader charge": -1.16, "Bader volume": 21.9}], "structure": {"elements, in order": "Si47Hf48", "positions": [[3.1502, 2.8405, 0.7055], [6.5792, 2.8361, 1.8774], [7.1614, 0.9481, -7.1003], [10.5851, 0.9306, -0.7056], [10.3014, 1.8856, -5.2263], [6.5738, 2.823, 7.1003], [7.156, 0.935, -1.8775], [10.5907, 0.9407, 4.5011], [10.0041, 2.8293, 0.715], [13.4167, 2.8276, 1.8765], [7.1496, 0.9406, 3.3393], [3.7312, 0.9418, -0.715], [10.0121, 2.8304, 5.9513], [6.5856, 2.8305, -3.3393], [7.1861, 0.9435, 8.5759], [10.5927, 4.7057, -0.7346], [10.0171, 6.5553, -4.5283], [13.4239, 6.5841, -3.3492], [7.1664, 4.7076, -1.8883], [10.5927, 4.7146, 4.4982], [10.0084, 6.6034, 0.723], [13.4341, 6.6064, 1.8885], [7.1904, 4.7338, 3.3265], [3.7302, 4.7223, -0.7313], [10.0149, 6.6109, 5.9499], [6.5765, 6.5921, -3.3558], [14.0253, 4.7075, -1.8972], [10.5857, 8.5291, 4.5284], [10.0101, 10.3787, 0.7346], [13.4364, 10.3768, 1.8882], [14.0465, 8.5003, -7.1032], [10.5592, 4.5805, -5.8851], [16.8738, 6.6001, 0.7256], [6.5823, 6.6055, 1.8824], [14.0137, 4.717, 3.3409], [17.4642, 8.4843, -0.7256], [16.9112, 10.5038, -4.5673], [13.4567, 10.3674, 7.1115], [14.0205, 8.4789, -1.8824], [10.5879, 8.4734, -5.9499], [16.8726, 10.3621, 0.7313], [13.4452, 10.3769, -8.5553], [14.0263, 8.4923, 3.3559], [10.5944, 8.481, -0.723], [10.0101, 10.3698, -4.4983], [13.4124, 10.3506, -3.3265], [7.1687, 8.478, -1.8885], [4.6182, 0.9586, 1.9863], [9.0543, 2.8548, -7.2657], [5.7537, 2.8519, 4.5476], [1.211, 0.9497, 0.6634], [11.5485, 0.9163, -3.1868], [9.1171, 2.8124, -1.9864], [12.5242, 2.8214, -0.6633], [7.9816, 0.9192, -4.5477], [11.4937, 0.9374, 1.9614], [9.0981, 2.8232, 3.2617], [5.6584, 2.8269, -5.883], [8.0728, 0.9429, 0.6558], [4.6371, 0.9479, -3.2617], [9.1091, 2.8337, 8.4911], [5.6624, 2.8283, -0.6558], [8.0768, 0.9442, 5.8829], [11.4952, 4.6722, -3.2812], [9.1048, 6.5835, -1.9732], [12.5295, 6.592, -0.6609], [8.0821, 4.681, -4.5698], [11.4956, 4.7215, 1.9534], [9.112, 6.6195, 3.2739], [12.5221, 6.6085, 4.5721], [8.0764, 4.7171, 0.6449], [11.507, 4.7148, 7.1818], [15.9627, 6.607, -1.9632], [5.6703, 6.5999, -0.6615], [8.0847, 4.7209, 5.8793], [11.498, 8.5009, 1.9732], [9.1076, 10.4122, 3.2812], [12.5206, 10.4035, 4.5698], [8.0733, 8.4924, 0.6609], [4.6397, 4.7206, 1.966], [9.1022, 6.5774, -7.1803], [12.517, 6.5759, -5.8942], [14.928, 4.7167, 0.6478], [11.5005, 8.507, 7.1803], [15.9631, 10.3639, -1.966], [19.41, 10.3677, -0.6478], [14.9534, 8.5085, -4.5582], [11.5077, 8.4774, -8.4893], [15.9635, 10.3696, 3.2707], [12.5181, 10.3635, -5.8793], [14.9325, 8.4845, 0.6616], [11.4908, 8.4649, -3.2739], [9.1072, 10.3629, -1.9535], [12.5264, 10.3674, -0.6449], [14.9483, 8.4759, 5.8804]]}}}, "along c": {"the hops in one period of r²SCAN's route, each in some orientation and sense": [2, 1, 2, 1], "limiting hop": {"r²SCAN": 2, "PBEsol": 2, "RPBE": 2}, "energies and rates": "the same as along a", "log10 of the defect's own diffusion coefficient at 300 °C, in cm²/s": {"r²SCAN": -32.3, "PBEsol": -31.8, "RPBE": -29.4}}}, "for reference, copper's vacancy, calculated alike": {"migration barrier, eV": {"r²SCAN": 0.81, "PBEsol": 0.82, "RPBE": 0.69}, "activation energy, with its formation, eV": {"r²SCAN": 1.96, "PBEsol": 2.07, "RPBE": 1.68}}, "run_times": ["r²SCAN relaxation of the crystal, and its stresses in each functional, in our DFT code (8 atoms): 178 s on 16 vCPUs (Intel Xeon).", "r²SCAN relaxation in our DFT code (96 atoms): 19 s on 16 vCPUs (AMD EPYC).", "r²SCAN single point, with a search for lower electronic states, in our DFT code (96 atoms): 290 s on 16 vCPUs (AMD EPYC).", "PBEsol single point, with a search for lower electronic states, in our DFT code (96 atoms): 175 s on 16 vCPUs (AMD EPYC).", "RPBE single point, with a search for lower electronic states, in our DFT code (96 atoms): 189 s on 16 vCPUs (AMD EPYC).", "r²SCAN vibrations in our DFT code, 5 runs (95 to 96 atoms): 20 to 377 s each on one H200.", "search for forms and paths on a learned potential (95 atoms): 288 s on 16 vCPUs (AMD EPYC).", "r²SCAN single points on proposed structures in our DFT code (95 atoms): 125 s on 16 vCPUs (AMD EPYC).", "r²SCAN relaxation in our DFT code (95 atoms): 11 s on one H200.", "r²SCAN climbing-image elastic band in our DFT code, 2 runs (95 atoms): 23 to 27 s each on one H200.", "r²SCAN single point, with a search for lower electronic states, in our DFT code, 3 runs (95 atoms): 21 to 48 s each on one H200.", "PBEsol single point, with a search for lower electronic states, in our DFT code, 3 runs (95 atoms): 15 to 21 s each on one H200.", "RPBE single point, with a search for lower electronic states, in our DFT code, 3 runs (95 atoms): 16 to 20 s each on one H200."]}